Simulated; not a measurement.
{"material": "P2₁/m Ir₄Si₅(100) on P4/ncc Sr₃SiO₅(101)", "family": "metals on semiconductors and insulators", "design": {"substrate": "Sr3SiO5", "film": "Ir4Si5", "fit": 1}, "method": "One abrupt interface between two stoichiometric slabs in vacuum, at 0 K, with the film strained to the substrate. Indices are on the axes of each space group's standard setting. Each crystal was relaxed beforehand in r²SCAN+rVV10 in VASP. The learned potential PET-MAD ranked its faces and endings, and with D3 chose the arrangement, and but for magnetic metals and some other magnets set the film's thinning and inner displacements and each slab's far face, which DFT holds as they are. r²SCAN+rVV10 in our DFT code (PAW, 480 eV, dipole correction) relaxed up to 6 Å on each side of the interface, and the same atoms of each slab alone, for up to three pairs of endings. The values are those of the pair with the highest work of separation less the cost of its two cuts, which is the potential's less what the bare slabs gain in DFT. Band edges are those of the unstrained bulk crystals in HSE06, plus any spin–orbit shift from r²SCAN in VASP, lined up by the atoms' potentials in each slab's middle, and followed to the interface along any field there.", "check_against_measurements": {"summary": "The barriers were compared with published measurements on 249 pairs, whatever face was measured and with a pair's two barriers related by its measured gap, and were 0.45 eV off for electrons and 0.53 for holes (root mean square), with the largest misses on wide gaps. Their differences between two substrates under one metal beat predicting none, though for electrons only narrowly without the gaps of over 5 eV, but those between two metals on one substrate didn't: they were 0.44 eV off against 0.38, though 70% of those measured at 0.2 eV or more had the right sign. The works were compared with those of 62 pairs, mostly from liquid drops on ceramics or glass and then raised by 28% (the median by which the solid metals' calculated surface energies exceed their liquids' measured surface tensions), and were 0.76 J/m² too high on average, most of all on nitrides, SiC and diamond, and their differences were worse than predicting none (1.04 against 0.54 J/m²). The dipole is unchecked. Where two metals' barriers were calculated to differ by 0.65 eV or more, the measured difference was typically a third of that, so a ranking of metals is the calculation's, and may not hold in real contacts. The 25 electron barriers that were calculated at 0.6 eV or less, with 1.5 eV or more for holes, were 0.5 eV too low on average. About a fifth of the library was added after this comparison: most of its magnets, ordered alloys and semimetals, every crystal of over 24 atoms, and those with Pr, Nd or a noble gas. Eleven electron barriers with those metals, seven of them Cr's, were then 0.77 eV off, or 0.43 without Cr on BN, which was 2.2 eV too low. Three more were stopped unfinished.", "properties": {"electron barrier": {"bar": "missed, with an error in a change of substrate of 0.63 eV, against a bar of 0.40 and 1.31 for predicting no change", "least_change_taken_as_resolved": "0.65 eV"}, "hole barrier": {"bar": "missed, with an error in a change of substrate of 0.80 eV, against a bar of 0.40 and 1.71 for predicting no change", "least_change_taken_as_resolved": "0.8 eV"}}, "failed": {"a barrier's change between two metals on one substrate": "an error of 0.44 eV, against a bar of 0.40 and 0.38 for predicting no change", "work of separation": "an error in a change of 1.04 J/m², against a bar of 0.45 and 0.54 for predicting no change"}}, "known_limit": "Against measurements of liquid metals on crystals with a gap, this method's works of separation did worse than predicting no change. They are those of ideal, clean faces, and can be many times the measured ones, above all on diamond, SiC and nitrides.", "warnings": ["Only those faces of Sr₃SiO₅ that have small cells were tried, so it may have one of lower energy.", "Nothing tests how far the two crystals would react in time, or whether this interface could be grown. Other faces, endings or oxygen contents can give very different values."], "caution": "Some of these results are doubtful; see the notes after them.", "substrate": {"formula": "Sr3SiO5", "space_group": "P4/ncc", "lattice_lengths_A": [6.902, 6.902, 10.787], "face": "(101)", "cells_in_the_ending": 1, "outer_planes_before_relaxing": "O₃, Sr₂O at 1.1 Å, Sr₂Si₂O₂ at 1.4 Å, Sr₂O at 1.8 Å (the cut goes through a plane of O₄, and leaves it partly filled, with O₃)", "on_the_relaxed_bare_face": "each element's outermost atom lies at a depth of 0.0 Å for O, 0.5 Å for Sr and 1.0 Å for Si", "hse06_gap_eV": 5.61, "r2scan_rvv10_gap_without_spin_orbit_coupling_eV": 4.64, "spin_orbit_coupling_included": true, "bare_ionisation_energy_eV": 5.8, "bare_electron_affinity_eV": 0.19}, "film": {"formula": "Ir4Si5", "space_group": "P2_1/m", "lattice_lengths_A": [5.893, 3.611, 12.346], "face": "(100)", "cells_in_the_ending": 1, "outer_planes_before_relaxing": "Si, IrSi at 0.8 Å, Ir at 1.4 Å, Ir₂ at 1.9 Å", "on_the_relaxed_bare_face": "each element's outermost atom lies at a depth of 0.0 Å for Si and 0.5 Å for Ir", "note": "The lattice lengths are the unstrained crystal's, and the bare levels the strained film's.", "bare_work_function_eV": 4.82}, "fit": "2 cells of Ir₄Si₅(100) on 1 of Sr₃SiO₅(101), with [010] along [010], in 88.4 Å² and 198 atoms; the film is strained by +3.7% and −4.4% in the plane and +1.2% along its normal", "values": {"electron_barrier_eV": 2.22, "hole_barrier_eV": 3.39, "work_of_separation_J_per_m2": 1.66, "shortest_distance_across_A": 1.66, "interface_dipole_eV": 2.41}, "standard_errors": {"work_of_separation_J_per_m2": 0.02, "electron_barrier_eV": 0.09, "hole_barrier_eV": 0.09, "interface_dipole_eV": 0.11}, "definitions": {"electron_barrier_eV": "The substrate's conduction edge less the Fermi level.", "hole_barrier_eV": "The Fermi level less the substrate's valence edge.", "work_of_separation_J_per_m2": "The energy to part the interface into two relaxed slabs, with the film still strained.", "shortest_distance_across_A": "The shortest distance between an atom of the substrate and one of the film.", "interface_dipole_eV": "How far joining raises the film's levels against the substrate's, from where a common vacuum level puts them.", "standard_errors": "Rough allowances for tied endings, a field in a slab, charge in r²SCAN's bands or a semimetal's gap on the k-mesh. They aren't statistical, and leave out the method's own error."}, "search": ["the learned potential PET-MAD, with D3's dispersion, relaxed 32 placings of 2 pairs of endings, and has a work of separation of 1.67 J/m² for this one", "Sr₃SiO₅ ends, before relaxing and in one cell of its face, in O₃, Sr₂O at 1.1 Å, Sr₂Si₂O₂ at 1.4 Å, Sr₂O at 1.8 Å (the cut goes through a plane of O₄, and leaves it partly filled, with O₃)", "Ir₄Si₅ ends, before relaxing and in one cell of its face, in Si, IrSi at 0.8 Å, Ir at 1.4 Å, Ir₂ at 1.9 Å"], "other_endings": ["in the same DFT with Sr₃SiO₅ ending in O₂, O at 0.5 Å, Sr₂O at 1.2 Å, Sr₂Si₂O₂ at 1.6 Å (the cut goes through a plane of O₄, and leaves it partly filled, with O₂), which ranks 0.04 J/m² behind: electron barrier 2.41 eV, hole barrier 3.20 eV, dipole +2.18 eV and work of separation 1.69 J/m², with a bare ionisation energy of 5.85 eV for Sr₃SiO₅ and Si–O nearest across (its joined cell's furthest atom, of Si, moved 0.96 Å)", "another pair of endings ties with the first, in this ranking or in the potential's alone, so its values could have come first"], "bonding": "shortest distance across 1.66 Å (Si–O, the film's atom first); contacts within 1.17 times their covalent radii and 0.7 Å of both atoms' shortest: Si–O 3.4 per nm² at 1.66–1.75 Å, Si–Sr 1.1 per nm² at 3.34 Å, Ir–Sr 9.1 per nm² at 3.41–3.84 Å", "structure": {"cell_A": [[6.902, 0.0, 0.0], [0.0, 12.807, 0.0], [0.0, 0.0, 46.08]], "symbols": "O O O Sr Sr O O Sr Si Si Sr O O Sr Sr O O O O O O Sr Sr O O Sr Si Si Sr O O Sr Sr O O O O O O Sr Sr O O Sr Si Si Sr O O Sr Sr O O O O O O Sr Sr O O Sr Si Si Sr O O Sr Sr O O O O O O Sr Sr O O Sr Si Si Sr O O Sr Sr O O O O O O Sr Sr O O Sr Si Si Sr O O Sr Sr O O O O O O Sr Sr O O Sr Si Si Sr O O Sr Sr O O O Si Ir Si Ir Ir Ir Si Si Si Si Si Si Ir Ir Ir Si Ir Si Si Ir Si Ir Ir Ir Si Si Si Si Si Si Ir Ir Ir Si Ir Si Si Ir Si Ir Ir Ir Si Si Si Si Si Si Ir Ir Ir Si Ir Si Si Ir Si Ir Ir Ir Si Si Si Si Si Si Ir Ir Ir Si Ir Si", "substrate_atoms": 126, "positions_from_the_learned_potential_A": [[4.91, 7.38, 7.09], [0.04, 10.2, 7.01], [1.44, 1.94, 7.2], [1.24, 4.51, 7.74], [4.88, 10.96, 7.49], [6.03, 0.42, 7.79], [2.39, 6.67, 7.75], [3.73, 1.69, 8.21], [0.07, 1.72, 8.07], [3.61, 7.8, 7.97], [0.26, 8.15, 7.86], [6.03, 3.08, 8.0], [3.04, 9.32, 7.97], [1.33, 11.63, 8.17], [4.84, 5.22, 8.47], [4.12, 7.47, 9.51], [3.43, 12.4, 9.18], [0.6, 1.48, 9.62], [2.82, 3.83, 9.42], [0.01, 5.54, 9.53], [5.65, 10.28, 9.81], [2.15, 6.47, 10.53], [5.64, 12.79, 10.53], [0.73, 8.53, 10.48], [4.46, 2.22, 10.75], [3.37, 9.83, 10.69], [3.46, 3.5, 10.91], [6.84, 9.91, 10.86], [6.85, 3.43, 11.01], [0.98, 11.16, 10.82], [4.25, 4.86, 11.31], [2.14, 0.49, 11.27], [5.6, 7.0, 11.31], [2.38, 3.06, 12.05], [3.45, 7.87, 12.21], [6.18, 9.65, 12.35], [4.18, 12.03, 12.37], [0.0, 1.0, 12.51], [1.08, 5.81, 12.67], [1.28, 8.33, 13.44], [4.73, 1.92, 13.44], [6.18, 3.95, 13.44], [2.38, 10.54, 13.74], [3.45, 5.43, 13.77], [0.0, 5.37, 13.81], [3.45, 11.77, 13.81], [0.0, 11.71, 13.85], [5.83, 6.59, 13.89], [2.73, 0.38, 14.18], [1.28, 2.4, 14.19], [4.73, 8.81, 14.19], [4.53, 11.32, 14.96], [3.45, 3.33, 15.12], [0.72, 5.11, 15.26], [2.73, 7.48, 15.28], [0.0, 9.26, 15.42], [5.83, 1.27, 15.57], [2.17, 10.19, 16.35], [5.62, 3.78, 16.35], [0.72, 12.21, 16.35], [4.53, 6.0, 16.65], [3.45, 0.89, 16.68], [3.45, 7.23, 16.72], [0.0, 0.82, 16.72], [0.0, 7.16, 16.76], [1.08, 2.05, 16.8], [4.18, 8.64, 17.09], [2.17, 4.26, 17.1], [5.62, 10.67, 17.1], [2.38, 6.78, 17.87], [3.45, 11.6, 18.02], [6.18, 0.56, 18.16], [4.18, 2.94, 18.19], [0.0, 4.72, 18.33], [1.08, 9.53, 18.48], [1.28, 12.05, 19.25], [4.73, 5.64, 19.25], [6.18, 7.67, 19.26], [2.38, 1.45, 19.55], [3.45, 9.15, 19.59], [0.0, 9.09, 19.63], [3.45, 2.68, 19.63], [0.0, 2.62, 19.67], [5.83, 10.31, 19.7], [2.73, 4.1, 20.0], [1.28, 6.12, 20.0], [4.73, 12.53, 20.0], [4.53, 2.24, 20.77], [3.45, 7.05, 20.93], [0.72, 8.83, 21.07], [2.73, 11.2, 21.09], [0.03, 0.26, 21.16], [5.71, 4.94, 21.62], [2.21, 1.2, 22.08], [5.62, 7.5, 22.11], [0.83, 3.27, 22.15], [4.58, 9.75, 22.46], [3.35, 4.61, 22.57], [3.52, 10.99, 22.5], [0.01, 4.58, 22.67], [0.08, 10.99, 22.48], [0.95, 5.92, 22.71], [4.23, 12.45, 22.69], [2.19, 8.08, 22.94], [5.7, 1.66, 22.85], [2.54, 10.62, 23.76], [3.48, 2.36, 24.07], [6.39, 4.19, 24.19], [4.29, 6.68, 23.93], [0.09, 8.54, 24.44], [0.92, 0.57, 23.94], [1.4, 2.87, 25.41], [4.85, 9.39, 25.02], [5.97, 11.58, 24.7], [2.54, 5.07, 25.13], [3.48, 12.79, 25.07], [0.02, 12.77, 25.15], [3.51, 6.35, 25.32], [0.22, 6.35, 25.41], [6.14, 1.29, 25.7], [2.73, 7.73, 25.66], [1.49, 9.69, 26.25], [4.71, 3.33, 26.0], [4.71, 5.95, 26.39], [3.95, 10.92, 26.67], [1.19, 12.16, 26.14], [6.35, 6.84, 39.07], [1.17, 5.2, 38.55], [6.35, 1.17, 38.44], [1.17, 8.14, 37.7], [1.17, 12.38, 37.49], [1.17, 2.45, 37.56], [6.35, 4.24, 37.18], [1.17, 6.16, 36.49], [1.17, 10.14, 36.41], [6.35, 8.11, 36.08], [6.35, 11.96, 36.04], [1.17, 1.12, 35.54], [6.35, 2.92, 35.16], [6.35, 5.82, 35.04], [6.34, 10.05, 34.59], [1.17, 4.08, 33.97], [6.35, 0.25, 33.99], [6.34, 7.79, 33.56], [1.17, 11.48, 33.35], [1.17, 6.17, 32.74], [6.38, 2.4, 32.75], [1.13, 9.2, 32.27], [1.11, 0.66, 31.8], [1.19, 3.52, 31.42], [6.37, 5.31, 31.12], [1.17, 7.38, 30.8], [1.11, 11.19, 30.94], [6.39, 9.13, 30.24], [6.4, 0.39, 30.23], [1.19, 2.52, 29.06], [6.15, 4.01, 29.02], [6.53, 6.87, 29.18], [6.56, 11.18, 29.07], [1.21, 5.14, 28.38], [6.09, 1.12, 28.07], [1.2, 12.69, 27.78], [2.9, 6.84, 39.07], [4.62, 5.2, 38.55], [2.9, 1.17, 38.44], [4.62, 8.14, 37.7], [4.62, 12.38, 37.49], [4.62, 2.45, 37.56], [2.9, 4.24, 37.18], [4.62, 6.16, 36.49], [4.62, 10.14, 36.41], [2.9, 8.11, 36.08], [2.9, 11.96, 36.04], [4.62, 1.12, 35.54], [2.9, 2.92, 35.16], [2.9, 5.82, 35.04], [2.89, 10.05, 34.59], [4.62, 4.08, 33.97], [2.9, 0.25, 33.99], [2.89, 7.79, 33.56], [4.63, 11.46, 33.14], [4.63, 6.24, 32.65], [2.87, 2.37, 32.74], [4.66, 9.21, 32.04], [4.67, 0.66, 31.71], [4.63, 3.57, 31.61], [2.9, 5.33, 31.13], [4.66, 7.3, 30.52], [4.63, 11.17, 30.54], [2.86, 9.15, 30.37], [2.83, 0.4, 30.37], [4.66, 2.18, 29.69], [3.18, 4.04, 29.05], [2.78, 6.89, 29.25], [2.61, 11.19, 29.18], [4.65, 5.73, 28.13], [3.08, 1.22, 28.2], [4.55, 11.91, 27.87]], "relaxed_positions_A": [[4.91, 7.38, 7.09], [0.04, 10.2, 7.01], [1.44, 1.94, 7.2], [1.24, 4.51, 7.74], [4.88, 10.96, 7.49], [6.03, 0.42, 7.79], [2.39, 6.67, 7.75], [3.73, 1.69, 8.21], [0.07, 1.72, 8.07], [3.61, 7.8, 7.97], [0.26, 8.15, 7.86], [6.03, 3.08, 8.0], [3.04, 9.32, 7.97], [1.33, 11.63, 8.17], [4.84, 5.22, 8.47], [4.12, 7.47, 9.51], [3.43, 12.4, 9.18], [0.6, 1.48, 9.62], [2.82, 3.83, 9.42], [0.01, 5.54, 9.53], [5.65, 10.28, 9.81], [2.15, 6.47, 10.53], [5.64, 12.79, 10.53], [0.73, 8.53, 10.48], [4.46, 2.22, 10.75], [3.37, 9.83, 10.69], [3.46, 3.5, 10.91], [6.84, 9.91, 10.86], [6.85, 3.43, 11.01], [0.98, 11.16, 10.82], [4.25, 4.86, 11.31], [2.14, 0.49, 11.27], [5.6, 7.0, 11.31], [2.38, 3.06, 12.05], [3.45, 7.87, 12.21], [6.18, 9.65, 12.35], [4.18, 12.03, 12.37], [0.0, 1.0, 12.51], [1.08, 5.81, 12.67], [1.28, 8.33, 13.44], [4.73, 1.92, 13.44], [6.18, 3.95, 13.44], [2.38, 10.54, 13.74], [3.45, 5.43, 13.77], [0.0, 5.37, 13.81], [3.45, 11.77, 13.81], [0.0, 11.71, 13.85], [5.83, 6.59, 13.89], [2.73, 0.38, 14.18], [1.28, 2.4, 14.19], [4.73, 8.81, 14.19], [4.53, 11.32, 14.96], [3.45, 3.33, 15.12], [0.72, 5.11, 15.26], [2.73, 7.48, 15.28], [0.0, 9.26, 15.42], [5.83, 1.27, 15.57], [2.17, 10.19, 16.35], [5.62, 3.78, 16.35], [0.72, 12.21, 16.35], [4.53, 6.0, 16.65], [3.45, 0.89, 16.68], [3.45, 7.23, 16.72], [0.0, 0.82, 16.72], [0.0, 7.16, 16.76], [1.08, 2.05, 16.8], [4.18, 8.64, 17.09], [2.17, 4.26, 17.1], [5.62, 10.67, 17.1], [2.38, 6.78, 17.87], [3.45, 11.6, 18.02], [6.18, 0.56, 18.16], [4.18, 2.94, 18.19], [0.0, 4.72, 18.33], [1.08, 9.53, 18.48], [1.28, 12.05, 19.25], [4.73, 5.64, 19.25], [6.18, 7.67, 19.26], [2.38, 1.45, 19.55], [3.45, 9.15, 19.59], [0.0, 9.09, 19.63], [3.45, 2.68, 19.63], [0.0, 2.62, 19.67], [5.83, 10.31, 19.7], [2.73, 4.1, 20.0], [1.28, 6.12, 20.0], [4.73, 12.53, 20.0], [4.53, 2.24, 20.77], [3.45, 7.05, 20.93], [0.72, 8.83, 21.07], [2.73, 11.2, 21.09], [0.02, 0.26, 21.12], [5.74, 4.93, 21.56], [2.21, 1.17, 22.07], [5.63, 7.5, 22.14], [0.83, 3.25, 22.12], [4.56, 9.72, 22.46], [3.36, 4.59, 22.56], [3.52, 10.97, 22.51], [0.01, 4.56, 22.64], [0.06, 10.97, 22.5], [0.96, 5.9, 22.69], [4.26, 12.42, 22.68], [2.21, 8.08, 22.95], [5.7, 1.66, 22.86], [2.52, 10.63, 23.76], [3.44, 2.35, 24.03], [6.35, 4.17, 24.14], [4.26, 6.61, 23.88], [0.07, 8.51, 24.39], [0.89, 0.5, 23.89], [1.37, 2.86, 25.37], [4.89, 9.35, 25.19], [5.98, 11.5, 24.75], [2.51, 5.05, 25.13], [3.5, 12.78, 25.06], [0.02, 12.74, 25.13], [3.49, 6.33, 25.29], [0.22, 6.34, 25.39], [6.09, 1.26, 25.6], [2.73, 7.72, 25.59], [1.5, 9.69, 26.26], [4.68, 3.33, 26.0], [4.69, 5.93, 26.36], [3.91, 10.97, 26.74], [1.22, 12.19, 26.12], [6.34, 6.84, 39.07], [1.16, 5.2, 38.54], [6.34, 1.17, 38.44], [1.17, 8.15, 37.69], [1.16, 12.38, 37.48], [1.16, 2.45, 37.56], [6.34, 4.24, 37.17], [1.17, 6.16, 36.48], [1.17, 10.14, 36.41], [6.35, 8.11, 36.08], [6.34, 11.96, 36.04], [1.17, 1.13, 35.54], [6.34, 2.92, 35.15], [6.34, 5.82, 35.04], [6.34, 10.05, 34.59], [1.17, 4.09, 33.97], [6.34, 0.25, 33.99], [6.34, 7.8, 33.56], [1.17, 11.49, 33.34], [1.2, 6.17, 32.71], [6.38, 2.39, 32.74], [1.03, 9.22, 32.25], [1.1, 0.63, 31.75], [1.16, 3.54, 31.45], [6.37, 5.36, 31.12], [1.16, 7.37, 30.78], [1.1, 11.2, 30.91], [6.4, 9.16, 30.24], [6.39, 0.38, 30.18], [1.2, 2.59, 29.13], [6.18, 4.06, 28.98], [6.53, 6.98, 29.12], [6.55, 11.16, 29.01], [1.23, 5.21, 28.37], [6.06, 1.09, 28.02], [1.22, 12.71, 27.76], [2.89, 6.84, 39.07], [4.61, 5.2, 38.54], [2.89, 1.17, 38.44], [4.62, 8.15, 37.69], [4.62, 12.38, 37.48], [4.62, 2.45, 37.56], [2.89, 4.24, 37.17], [4.62, 6.16, 36.48], [4.62, 10.14, 36.41], [2.89, 8.11, 36.08], [2.89, 11.96, 36.04], [4.62, 1.13, 35.54], [2.89, 2.92, 35.15], [2.89, 5.82, 35.04], [2.89, 10.05, 34.59], [4.62, 4.09, 33.97], [2.89, 0.25, 33.99], [2.89, 7.8, 33.56], [4.62, 11.47, 33.17], [4.6, 6.23, 32.63], [2.87, 2.38, 32.7], [4.76, 9.22, 32.07], [4.67, 0.64, 31.65], [4.66, 3.56, 31.59], [2.91, 5.33, 31.13], [4.68, 7.32, 30.54], [4.63, 11.17, 30.55], [2.86, 9.19, 30.5], [2.82, 0.41, 30.34], [4.69, 2.23, 29.64], [3.19, 4.12, 29.04], [2.8, 7.0, 29.25], [2.6, 11.18, 29.18], [4.67, 5.79, 28.1], [3.03, 1.34, 28.22], [4.51, 12.0, 27.9]], "largest_force_eV_per_A": 0.078}, "notes_on_the_results": {"warnings": ["Sr₃SiO₅'s bare levels, and so the dipole, are those of its partly filled plane, and may be far from a real surface's. So may the line-up, where the crystals hardly bond.", "Alone, the slab of Sr₃SiO₅ has rearranged, moving an atom of O by 1.3 Å. Its bare levels are that slab's, and the work is measured against it."]}, "run_times": ["structure search with the learned potential PET-MAD and D3 (198 atoms): 699 s on 16 vCPUs (AMD EPYC).", "r²SCAN+rVV10 potentials and edges of a bulk crystal in our DFT code (36 atoms): 10 s on 16 vCPUs (AMD EPYC).", "HSE06 band edges of a bulk crystal in our DFT code (36 atoms): 8 s on 60 vCPUs (AMD EPYC).", "r²SCAN+rVV10 relaxation of a slab in our DFT code, 6 runs (72 to 198 atoms): 78 to 3,694 s each on 16 vCPUs (AMD EPYC, Intel Xeon).", "r²SCAN+rVV10 single point of a slab in our DFT code, 2 runs (198 atoms): 331 to 403 s each on 60 vCPUs (Intel Xeon).", "r²SCAN+rVV10 single point of a slab in our DFT code, 3 runs (72 to 126 atoms): 144 to 344 s each on 16 vCPUs (Intel Xeon)."]}